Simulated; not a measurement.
{"reaction": "Co(CH2CHCH2)(CO)3 + HN(CH3)2 → Co(N(CH3)2)(CO)3 + CH3CHCH2", "what": "Protolysis in the gas: the N(CH3)2 of HN(CH3)2 takes the place of CH2CHCH2 on Co, and that leaves with its H.", "abbreviations": {"CH2CHCH2": "allyl"}, "about": "One reaction of two uncharged molecules in the gas. The first is a precursor for atomic layer or chemical vapour deposition, a fragment of one or the product of its earlier exchanges, and the other a co-reactant, etchant, by-product or radical that it may meet. Such reactions run where doses overlap, and are only analogues of those on a surface. The reaction was listed by rule, so the same pair may react faster in another way, and its molecules may never have been made. Each is taken as a monomer, though some, such as BH3 and many of Al's, dimerise. Formulas show which atoms are joined, and no multiple bonds.", "method": {"program": "PySCF 2.15.1, in Gaussian basis sets with density fitting. Elements beyond Kr have scalar-relativistic core potentials, and lighter ones no relativity.", "search": "The learned potential OrbMol-v2 searched each molecule's shapes, conformers and spins. It sought the path from random guesses with the bonds half made, and by drawing the free molecules together, and followed each saddle down on both sides. Isomers of one complex are taken to interconvert freely.", "structures": "The lowest few forms of each molecule and the lowest path's saddles were relaxed in ωB97X-D3(BJ), in def2-TZVP with def2-SVP on C and H. So were that path's intermediates, and the reactants' complex and the deepest one where the potential binds them by over 34 kJ/mol, in one whole spin. That functional also gave the harmonic vibrations (by finite differences), the dipoles, the Mayer bond orders and the Hirshfeld charges, whose free atoms are spherical, spin-restricted Hartree–Fock ones. A structure that is marked as repeated is ωB97X-V's instead, as are its vibrations.", "energies": "Single points on those structures in def2-TZVPD, with no counterpoise correction. ωB97M-V is the main method, and each molecule has the spin that is lowest in it. Open shells are unrestricted, and so is a singlet saddle, pair's complex or molecule with a partly filled d shell, where ωB97X-D3(BJ) finds that lower. Those states were tested for stability only in that functional, from which the others start. The d⁰ molecules of Cr, Ru and Os were tested too, unless a doubt says otherwise, but are taken as open shells only where all four functionals prefer that by 8 kJ/mol or more, since exact exchange favours it. Other singlet molecules are restricted and untested. r²SCAN has no exact exchange, and usually puts barriers too low. Spin–orbit coupling is left out, but for the levels of free O, OH and halogen atoms, which are from separate first-order PBE0 runs in our DFT code.", "thermal_terms": "Ideal gases at 1 bar, of rigid rotors with unscaled harmonic vibrations, each in one conformer. The entropy of modes under about 100 cm⁻¹ is damped by Grimme's formula. All the methods share these terms.", "rates": "Transition-state theory from the free reactants over each saddle, with Eckart's tunnelling. That is in series with their meeting, as hard spheres 5 Å across, and with the products' parting, by detailed balance with such a meeting (or for a single product, with its falling apart at kT/h). They're forward rates, in the limit of high pressure, with any complex in a steady state. An error of 10 kJ/mol changes one eightfold at 300 °C. The shared entropies' error can be tenfold too, and isn't in the spread."}, "known_errors": ["Against measurements on small molecules, ωB97M-V missed three of our five marks. Its reaction enthalpies are off by 7 kJ/mol on average (8%) in 27 cases with no transition metal, which passed, and by 20 (24%) in 14 with one, which missed. Its 16 rates of abstraction are off threefold on average, which passed. Its 12 other rates are off twentyfold, and their changes between like cases by 106%, which missed. The worst are its only two of transition metals: Ti(NMe2)4 with NH3 is ten million times too slow, for no known reason, and Fe(CO)4 with H2, which changes spin, 20,000 times too fast. Its 20 activation energies are off by 7 kJ/mol (42%), which missed. In that order CCSD(T), which lacks that Ti case, is off by 6%, 16%, elevenfold, eightfold and 21%. Four more cases have no calculated rate. Nearly all the rates are of silanes and germanes, and none is of Mo, W, Ru, Rh or Ir, nor of an exchange between centres, a silylation, an addition to an oxo or a transfer of O.", "In 47 random cases with a rate, most of them small, a separate search from other random starts gave one over ten times higher in 1 (2%), by 300,000 times, and over ten times lower in 2.", "DFT refines only the potential's lowest saddle for a stage, unless that fails. "], "molecules": {"Co(CH2CHCH2)(CO)3": {"spin": "singlet", "reacting_bonds": ["Co–C 1.99 Å, order 0.48; summed over that group's 3 donor atoms, 1.93"], "charges_e": ["Co -0.02"], "dipole_D": 1.75, "symmetry_number": 1}, "HN(CH3)2": {"spin": "singlet", "reacting_bonds": ["H–N 1.01 Å, order 0.98"], "dipole_D": 1.07, "symmetry_number": 1}, "Co(N(CH3)2)(CO)3": {"spin": "triplet", "other_spins_over_it_kJ_mol": {"singlet": {"ωB97M-V": 21.5, "PW6B95-D3(BJ)": 17.6, "PBE0-D3(BJ)": 17.2, "r²SCAN-D4": -15.7}}, "reacting_bonds": ["Co–N 1.85 Å, order 0.86"], "charges_e": ["Co +0.07"], "dipole_D": 0.38, "symmetry_number": 1}, "CH3CHCH2": {"spin": "singlet", "reacting_bonds": ["H–C 1.10 Å, order 0.96"], "dipole_D": 0.39, "symmetry_number": 1}}, "reaction_enthalpy_at_298_K_kJ_mol": {"ωB97M-V": 53.0, "PW6B95-D3(BJ)": 49.6, "PBE0-D3(BJ)": 55.4, "r²SCAN-D4": 84.4, "range": "34.8 kJ/mol, 57% of their mean size", "signs": "agree"}, "of_which_zero_point_kJ_mol": -14.7, "reaction_entropy_at_298_K_J_mol_K": 51.3, "ωB97M-V_reaction_free_energy_at_1_bar_kJ_mol": {"100 °C": 34.4, "200 °C": 30.0, "300 °C": 25.6, "400 °C": 21.2}, "paths": [{"whole_spin": "singlet", "tries": 216, "path": "The lowest found. A lower one may exist.", "stages": [{"saddle_between": "the reactants' complex and the products' complex, by descents on the potential, whose saddle is like this one", "imaginary_mode_cm-1": "1376i", "enthalpy_over_the_free_reactants_at_298_K_kJ_mol": {"ωB97M-V": 103.5, "PW6B95-D3(BJ)": 100.6, "PBE0-D3(BJ)": 85.9, "r²SCAN-D4": 76.2, "range": "27.3 kJ/mol, 30% of their mean size", "signs": "agree"}, "of_which_zero_point_kJ_mol": -9.6, "entropy_at_298_K_J_mol_K": -179.8, "parting": ["Co–C 2.25 Å, order 0.44; summed over that group's 3 donor atoms, 0.69", "H–N 1.37 Å, order 0.30"], "forming": ["Co–N 1.95 Å, order 0.65", "H–C 1.33 Å, order 0.66"], "charge_on_the_first_reactants_atoms_e": -0.05, "structure_Å": "Co 0.00 0.00 0.00; C -1.07 1.94 -2.47; H -0.91 3.02 -2.31; H -1.34 1.69 -3.50; C -1.80 1.27 -1.44; H -2.45 0.43 -1.72; C -1.66 1.52 -0.07; H -2.44 1.16 0.60; H -1.18 2.45 0.25; C -1.13 -0.80 1.12; O -1.86 -1.30 1.84; C 1.26 0.18 1.25; O 2.11 0.23 2.01; C -0.07 -1.38 -1.18; O -0.12 -2.29 -1.87; C 2.13 0.43 -1.99; H 2.92 -0.01 -1.36; H 1.70 -0.38 -2.60; H 2.60 1.15 -2.68; N 1.09 1.09 -1.20; H 0.11 1.49 -2.06; C 1.64 2.32 -0.64; H 1.91 3.02 -1.46; H 2.56 2.15 -0.05; H 0.90 2.82 0.00"}]}, {"whole_spin": "triplet", "tries": 264, "path": "The lowest found. A lower one may exist.", "stages": [{"saddle_between": "the reactants' complex and the products' complex, by descents on the potential, whose saddle is like this one", "imaginary_mode_cm-1": "1538i", "enthalpy_over_the_free_reactants_at_298_K_kJ_mol": {"ωB97M-V": 125.6, "PW6B95-D3(BJ)": 126.8, "PBE0-D3(BJ)": 119.4, "r²SCAN-D4": 157.4, "range": "38.0 kJ/mol, 29% of their mean size", "signs": "agree"}, "of_which_zero_point_kJ_mol": -23.1, "entropy_at_298_K_J_mol_K": -126.3, "parting": ["Co–C 2.70 Å, order 0.27; summed over that group's 3 donor atoms, 0.39", "H–N 1.31 Å, order 0.36"], "forming": ["Co–N 2.01 Å, order 0.52", "H–C 1.40 Å, order 0.64"], "charge_on_the_first_reactants_atoms_e": 0.02, "spin_on_them": 1.9, "structure_Å": "Co 0.00 0.00 0.00; C -1.68 1.44 -2.82; H -2.72 1.08 -2.87; H -1.52 2.37 -3.38; C -0.67 0.43 -2.93; H 0.31 0.75 -3.31; C -0.76 -0.85 -2.45; H 0.05 -1.57 -2.64; H -1.73 -1.27 -2.17; C -0.64 -1.76 0.32; O -1.09 -2.80 0.45; C 0.52 0.45 1.83; O 0.68 0.76 2.91; C 1.69 -0.38 -0.81; O 2.65 -0.60 -1.37; C -1.05 2.75 0.33; H -0.99 2.81 1.43; H -0.07 3.04 -0.08; H -1.79 3.51 0.00; N -1.41 1.42 -0.14; H -1.54 1.56 -1.44; C -2.74 1.04 0.34; H -3.50 1.79 0.05; H -2.77 0.94 1.44; H -3.04 0.08 -0.10"}]}], "rates": {"whole_spin": "triplet", "°C": [100, 200, 300, 400], "log10_rate_constant_cm3_per_molecule_and_s": {"ωB97M-V": [-29.9, -26.4, -24.1, -22.3], "PW6B95-D3(BJ)": [-30.0, -26.6, -24.2, -22.4], "PBE0-D3(BJ)": [-29.0, -25.7, -23.5, -21.9], "r²SCAN-D4": [-34.3, -29.9, -27.0, -24.8], "range": [5.3, 4.2, 3.5, 2.9]}, "ωB97M-V_log10_chance_per_collision": [-20.4, -17.0, -14.7, -13.0], "ωB97M-V_limited_at_300_°C_by": "a saddle", "ωB97M-V_tunnelling_factor_at_the_highest_saddle": [6.8, 2.9, 2.0, 1.6]}, "doubts": ["Some of these results are doubtful; see the notes after them."], "notes_on_the_results": {"doubts": ["Co(N(CH3)2)(CO)3 is lower as a singlet in r²SCAN-D4 (16 kJ/mol), but every method's values are for the triplet.", "The rate is the triplet path's, which the reactants in their lowest spins can reach only by a change of spin. That crossing wasn't calculated, and can make it far slower."]}, "run_times": ["search over shapes, conformers and spins, with the learned potential OrbMol-v2, 4 runs (9 to 16 atoms): 25 to 84 s each on 4 vCPUs (AMD EPYC, Intel Xeon).", "ωB97X-D3(BJ) relaxations and vibrations, and single points in four functionals, in PySCF, 2 runs (15 to 16 atoms): 2,497 to 4,622 s each on 8 vCPUs (AMD EPYC).", "ωB97X-D3(BJ) relaxations and vibrations, and single points in four functionals, in PySCF, 2 runs (9 to 10 atoms): 95 to 117 s each on 4 vCPUs (AMD EPYC).", "search for a reaction's path, with the learned potential OrbMol-v2, 6 runs (25 atoms): 727 to 1,409 s each on 16 vCPUs (AMD EPYC, Intel Xeon).", "ωB97X-D3(BJ) saddle search and vibrations, and single points in four functionals, in PySCF, 2 runs (25 atoms): 2,454 to 5,776 s each on 16 vCPUs (AMD EPYC).", "ωB97X-D3(BJ) relaxation of a complex, its vibrations, and single points in four functionals, in PySCF (25 atoms): 4,073 s on 16 vCPUs (AMD EPYC).", "ωB97X-V relaxation of a complex, its vibrations, and single points in four functionals, in PySCF (25 atoms): 5,037 s on 32 vCPUs (AMD EPYC)."]}